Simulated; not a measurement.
{"formula": "La5Ga2As", "space_group": "I4/mcm", "property": "a calculation that gave no result", "of": {"calculation": "the spins' linear response", "settings": {"transition": "Curie", "functional": "r2SCAN"}}, "method": {"name": "the spins' linear response, for the crystal as relaxed in r²SCAN", "program": "dft"}, "caution": "The crystal's structure or ground state is in some doubt; see the notes after the results.", "structure": {"cell": {"a": 8.454, "c": 12.96}, "sites": [["La", "4c", 0, 0, 0], ["La", "16l", 0.1681, 0.6681, 0.1506], ["Ga", "8h", 0.3737, 0.8737, 0], ["As", "4a", 0, 0, 0.25]], "relaxed_in": "r²SCAN", "starting_structure": "a guess, made by putting other elements into a known structure and scaling its cell"}, "ground_state": {"method": "r²SCAN", "program": "dft", "energy_above_hull_meV_per_atom": 58, "magnetic_order": "ferromagnetic"}, "notes_on_the_results": {"notes": ["The calculation in r²SCAN gave no ordering temperature. The response couldn't be completed, as happens where a moment dies on the finer mesh or the state is unstable, so there are no values.", "The remaining notes are on the crystal's structure and ground state.", "DFT often gives a metal weak moments that the real one lacks, so this one's may not be real."]}, "run_times": {"this_calculation": ["r²SCAN single point (16 atoms, 75 k-points, spin-polarised, light settings): 1.8 min on 4 vCPUs (Intel Xeon).", "r²SCAN single point with exchange couplings, stopped by an error (16 atoms, 6×6×6 k-mesh, spin-polarised): 82 s on 16 vCPUs (AMD EPYC).", "Together these used 29 vCPU-minutes."]}}